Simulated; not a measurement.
{"formula": "Ba3MgRhO6", "space_group": "R-3c", "property": "magnetic ordering temperature, exchange couplings and magnons", "method": {"name": "r²SCAN fit to collinear orders' energies, with a classical Monte Carlo", "program": "The DFT code and UppASD 6.0.2", "known_error": "On insulators in our tests, it came within a quarter of the measured ordering temperature for 8 of 17, and was mostly too high."}, "notes": ["Those differ slightly, which adds to the error of any difference between the runs, and can by itself fail a check.", "These values belong to the calculated collinear order, which may well not be the real one, and another order would have others.", "The couplings are from the energies of collinear orders, with the relaxed crystal held. 10 runs were made, in cells of up to 44 atoms. The k-meshes have 27 to 54 points. The order's distortion, which is averaged out of the structure, is left out of these runs too. It lowers the calculated order, so the model can understate that order's stability and its ordering temperature.", "The Curie–Weiss temperature is much rougher than an ordering temperature, and can have the wrong sign where couplings compete.", "With the same couplings, quantum spins S would have mean-field and Curie–Weiss temperatures (S + 1)/S times as large as these classical ones.", "The remaining notes are on the crystal's structure and ground state.", "r²SCAN can choose the wrong magnetic order, or give one to a crystal that really has none."], "caution": "Some of these results are doubtful; see the notes after them.", "structure": {"cell": {"a": 10.175, "c": 11.232}, "sites": [["Ba", "18e", 0.3642, 0, 0.25], ["Mg", "6a", 0, 0, 0.25], ["Rh", "6b", 0, 0, 0], ["O", "36f", 0.0184, 0.1623, 0.3853]], "relaxed_in": "r²SCAN", "starting_structure": "a guess, made by putting other elements into another crystal's structure, and relaxing or resizing it with learned potentials"}, "values": {"curie_temperature_K": null}, "ground_state": {"method": "r²SCAN", "program": "dft", "energy_above_hull_meV_per_atom": 0, "magnetic_order": "ferromagnetic", "kind_of_order_is_decided_in_this_method": false}, "notes_on_the_results": {"notes": ["The fit is too poor for any of the figures below to be given as a value. Such a misfit comes from couplings of more than two spins, from orbitals that are filled differently in different orders, or from longer couplings than could be fitted.", "They are fitted to E = −Σ J e·e over pairs of unit vectors, so a positive J favours parallel spins. There are 3 couplings, out to 7.0 Å, which take in those of longer bonds. Of the couplings, 2 are too small to tell from none, and taken as none. The fit misses the energies by 13 meV per spin, where those energies span 64 meV per spin. The spins are Rh 1.0 μB, by the orders' net moments.", "The chief couplings in meV, each with the first atom's number of such neighbours: Rh–Rh +7.15 (6 at 6.17 Å).", "All of one atom's couplings add up to: Rh +42.9 meV.", "In the model this order is stable against every small turn, so no spiral, canting or other order lies lower.", "In a classical Monte Carlo (UppASD) it orders at 120 K, against 166 K in mean field. The Curie–Weiss temperature is +166 K.", "Magnons, by UppASD's linear spin-wave theory without anisotropy: their band is 171 meV wide, and the stiffness D of ħω = Dq² is 435 meV Å², the geometric mean of three principal values that run from 150 to 740. That is an exchange stiffness A of 1.0 pJ/m.", "The remaining notes are on the crystal's structure and ground state.", "The magnetic order is undecided, since the lowest states are too close to rank with confidence.", "A distortion to a lower symmetry strains the crystal by up to 1.1% and shifts atoms by up to 0.04 Å, which is averaged out in the structure that is given.", "Without a U, the gap in r²SCAN of a compound with moments on an open d shell can be several times too narrow.", "The ground state leaves out spin–orbit coupling, which is strong on Rh, and can change or remove the moments, and with them the order and any gap."]}, "run_times": {"this_property": ["r²SCAN single point, 8 runs (spin-polarised): from 11 s (22 atoms, 54 k-points) to 42 s (44 atoms, 36 k-points) on 16 vCPUs (AMD EPYC), summing to 3.9 min.", "r²SCAN single point (22 atoms, 54 k-points, spin-polarised): 33 s on 4 vCPUs (AMD EPYC).", "r²SCAN single point (44 atoms, 3×3×3 k-mesh, spin-polarised): 52 s on 16 vCPUs (AMD EPYC).", "UppASD, classical Heisenberg Monte Carlo temperature scan with the model's ground state and spin waves (2 spins and 6 couplings per cell, supercells of some thousands of spins): 13 s on 16 vCPUs (Intel Xeon).", "Together these used 82 vCPU-minutes."]}}